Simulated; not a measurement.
{"material": "Pn-3m SiC₂N₄(100) on Fm-3m TmN(100)", "family": "junctions of semiconductors and insulators", "design": {"substrate": "TmN", "film": "SiC2N4", "fit": 1}, "method": "Our DFT code. r²SCAN+rVV10 with PAW at 480 eV and a dipole correction, on two stoichiometric slabs that meet at one interface, in vacuum. A metal's slab is about 12 Å thick, and another's about 18 to 22 Å, or less in the densest crystals. The learned potential PET-MAD, with D3, thins the strained film, relaxes each slab's far face, and searches the placings of a few stored endings. It moves a magnetic metal, and some other magnets, only as a whole, and those thin as a usual metal does. For up to three pairs of endings, DFT then relaxes up to 6 Å on each side of the interface, with the rest of the film rigid, and the same atoms of each slab alone. The values are those of the pair with the highest work of separation less the cost of its two cuts, which is the potential's less what the bare slabs gain in DFT. Band edges are the unstrained bulk crystals' in HSE06, plus spin–orbit shifts from r²SCAN in VASP where an element is as heavy as Cu (in a magnet, only with Se, Br, Te or I). They are lined up by the atoms' potentials in each slab's middle, and followed to the interface along any field there. Where a metal's carriers enter r²SCAN's own bands, they are read just behind the relaxed atoms. The crystals were relaxed once beforehand in VASP's r²SCAN+rVV10, and PET-MAD ranked their faces.", "check_against_measurements": {"summary": "The valence offsets were compared with published measurements on 103 pairs, whatever face was measured, and the conduction offsets on 40, many of them derived from measured gaps. They were 0.91 and 0.93 eV off (root mean square). Half of the valence offsets were within 0.38 eV, but 19 missed by over 1 eV, and the worst by 3.9 eV. Sorted afterwards, those with a face that is said to be made neutral by a partly filled plane, or with a warning of a field, did no better than predicting no change, and those with a gap of over 6 eV were about 1.2 eV off. The work and the dipole are unchecked. About a fifth of the library was added after this comparison: most of its magnets, ordered alloys and semimetals, every crystal of over 24 atoms, and those with Pr, Nd or a noble gas.", "properties": {"valence offset": {"bar": "missed, with a mean error in a change of 0.92 eV, against a bar of 0.35 and 1.76 for predicting no change", "least_change_taken_as_resolved": "0.95 eV"}, "conduction offset": {"bar": "missed, with a mean error in a change of 0.70 eV, against a bar of 0.35 and 1.42 for predicting no change", "least_change_taken_as_resolved": "0.95 eV"}}}, "known_limit": "Where our DFT code holds a lanthanide's 4f shell in the core, it uses pslibrary's PAW files with an added f projector. That projector was set by agreement with VASP, so a repeat in VASP isn't wholly independent.", "no_result": "In the learned potential PET-MAD the two crystals' atoms mix at once, so the search found no abrupt interface.", "run_times": ["HSE06 band edges of a bulk crystal in our DFT code (14 atoms): 7 s on 16 vCPUs (AMD EPYC).", "r²SCAN+rVV10 potentials and edges of a bulk crystal in our DFT code, 2 runs (2 to 14 atoms): 4 to 5 s each on 16 vCPUs (AMD EPYC).", "HSE06 band edges of a bulk crystal in our DFT code (2 atoms): 7 s on 16 vCPUs (AMD EPYC)."]}